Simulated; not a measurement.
{"property": "nucleation of a metal on a surface: a small cluster, flat against heaped", "metal": "Sb", "atoms": 6, "substrate": "bare Ge(100), with buckled dimers (p(2×2))", "series": ["Sb clusters on bare Ge(100), with buckled dimers (p(2×2)), by the number of atoms", "Clusters of 6 atoms on bare Ge(100), with buckled dimers (p(2×2)), by the metal", "Clusters of 6 Sb atoms, by the substrate"], "slab": "The slab was cut from the bulk crystal, with 7 atomic layers and an H-capped back. The lowest 2 layers and their H are held. Its cell has 72 atoms. The p(2×2) buckling stands in for the real face's closely related c(4×2).", "method": "Plane-wave PAW DFT, with a dipole correction, a 2×2 k-mesh shifted off Γ and 0.03 eV of Gaussian smearing, from which the energies are extrapolated to none. r²SCAN+rVV10 (cutoff 510 eV) chose the structures. PBEsol (510 eV) and rev-vdW-DF2 (510 eV) relaxed those again wherever they give a value, with no wider search. All are on r²SCAN+rVV10's lattice. HSE06+D3(BJ) (510 eV) gives single points on r²SCAN+rVV10's structures. In the DFT code each final energy had a search for lower electronic states with collinear spins, which doesn't try every magnetic order. There is no spin–orbit, zero-point or thermal term, and no vibrations were calculated. The free atom is in each method's lowest state, which needn't be the real atom's.", "search": "The learned potentials PET-MAD-S v1.6.0 and PET-OMat-S v1.0.0 (with D3) and a third one relaxed 610 random, grown and altered starts, and any that split or came within 4.3 Å of its periodic image was dropped. r²SCAN+rVV10 at 450 eV on a 1×1 k-mesh shifted off Γ began to relax 28 of their low structures, and went on with 7, of which 2 had the full settings. A potential also chose some of the relaxations' steps, but every structure here ends on DFT's own forces (at most 0.06 eV/Å, or 0.08 in the other relaxed methods).", "definitions": "A cluster is heaped if an atom sits on top of others, or stands over 1.2 Å above one and clearly further from the slab, so an upright one counts. Any other is called flat, and can be tilted, puckered or even three-dimensional. Either may be a saddle. One under which a bond of the slab has parted counts apart, as reacted. Reactions, alloying and defects weren't searched for. But for their difference, the energies are of the lower of flat and heaped, and a positive binding is a gain.", "known_errors": "This method missed our own marks against measurements. In r²SCAN+rVV10, dimers' binding on metals had a median error of 47% (0.09 eV; always guessing the measured median gives 34%), too strong in 6 of 14, with the right sign in 10 of 11 changes over 0.1 eV. Lone atoms' binding, nearly all on metals, had a median error of 26% (0.53 eV; always guessing the measured median gives 15%), too strong in 21 of 26, with the right sign in 48 of 62 changes over 0.1 eV. Whether the flat cluster of six is the lower gave the observed wetting in 50 of 59 pairs, and wrongly said 'wets' in 9 and 'does not wet' in 0, while guessing that metals alone are wetted gets 50. No nitride, silica or passivated face was among these. A search of twice the effort from another seed, on 25 random pairs of this sort, ended over 0.1 eV lower for 8 of 129 structures and as much higher for 1 (by at most 1.2 eV, or 11% of that one's binding against free atoms). It found 6 forms that the first hadn't, and missed 3. With a denser mesh (and a metal one layer thicker) or a wider sheet, the binding per atom of 12 clusters of four against free atoms moved by at most 0.09 eV (2%). Heaped less flat moved by at most 0.11 eV (10% of its mean size), but for one case whose new search missed the lowest heap, by 2.0 eV.", "doubts": ["Some of these results are doubtful; see the notes after them."], "energies_eV": {"heaped less flat, for the whole cluster (positive if flat is lower)": {"r²SCAN+rVV10": 0.31, "PBEsol": 0.33, "rev-vdW-DF2": 0.3, "HSE06+D3(BJ)": 0.24}, "binding per atom, against lone adatoms": {"r²SCAN+rVV10": 0.59, "PBEsol": 0.58, "rev-vdW-DF2": 0.43, "HSE06+D3(BJ)": 0.68}, "binding of the last atom, against a lone adatom": {"r²SCAN+rVV10": 1.27, "PBEsol": 1.3, "rev-vdW-DF2": 1.05}, "binding per atom, against free atoms": {"r²SCAN+rVV10": 3.23, "PBEsol": 3.43, "rev-vdW-DF2": 3.23, "HSE06+D3(BJ)": 3.37}, "binding against two clusters, of 4 and 2 atoms": {"r²SCAN+rVV10": -0.01, "PBEsol": -0.03, "rev-vdW-DF2": 0.17, "HSE06+D3(BJ)": 0.06}, "binding against two clusters, of 3 and 3 atoms": {"r²SCAN+rVV10": 1.13, "PBEsol": 1.14, "rev-vdW-DF2": 1.2}}, "agreement_on_the_sign": {"heaped less flat, for the whole cluster (positive if flat is lower)": "all 4 methods agree", "binding per atom, against lone adatoms": "all 4 methods agree"}, "structures_in_r²SCAN+rVV10": {"surface_cell_ang": [[11.31, 0.0], [0.0, 11.31]], "flat": {"shape": "planar", "raised_atoms": 0, "distances_between_neighbours_ang": [2.85, 2.85, 2.9, 2.9, 2.96], "each_atom's_nearest_in_the_slab_ang": ["Ge 2.69", "Ge 2.75, Ge 2.80", "Ge 2.69", "Ge 2.65", "Ge 2.66", "Ge 2.75, Ge 2.80"], "heights_over_the_clean_slab's_highest_atom_but_H_ang": [2.17, 1.77, 2.17, 1.97, 1.97, 1.77], "largest_move_of_a_slab_atom_but_H_ang": 0.62, "bader_charge_e": 0.24, "atoms'_Hirshfeld_moments_muB": [0.0, 0.0, 0.0, 0.0, 0.0, 0.0], "moment_of_the_cell_muB": 0.0, "highest_filled_and_lowest_empty_level_on_the_mesh_from_the_vacuum_eV": [-4.98, -3.92], "binding_within_the_cluster_lifted_off_and_frozen_eV": 9.26, "binding_of_that_frozen_cluster_to_the_slab_eV": 10.14, "distance_to_its_periodic_image_ang": 5.3, "atoms_from_its_middle_ang": ["Sb 2.69 -1.05 0.20", "Sb -3.60 4.00 -0.20", "Sb -1.05 2.69 0.20", "Sb 0.03 -2.06 0.00", "Sb -2.06 0.03 0.00", "Sb 3.99 -3.61 -0.20"], "nearest_slab_atoms_ang": ["Ge 0.51 -3.06 -2.41", "Ge -3.06 0.52 -2.41", "Ge -0.50 3.37 -2.34", "Ge 3.37 -0.51 -2.35", "Ge -2.32 5.09 -2.37", "Ge 5.10 -2.32 -2.37", "Ge 2.43 -4.72 -2.24", "Ge -4.72 2.43 -2.23"]}, "heaped": {"shape": "three-dimensional", "raised_atoms": 1, "distances_between_neighbours_ang": [2.85, 2.86, 2.87, 2.88, 2.88, 2.96], "each_atom's_nearest_in_the_slab_ang": ["Ge 2.61", "Ge 2.60", "Ge 2.72", "Ge 2.71", "Ge 3.99", "Ge 2.68, Ge 2.70"], "heights_over_the_clean_slab's_highest_atom_but_H_ang": [1.91, 1.89, 2.22, 2.24, 3.12, 1.94], "largest_move_of_a_slab_atom_but_H_ang": 1.0, "bader_charge_e": 0.17, "atoms'_Hirshfeld_moments_muB": [0.0, 0.0, 0.0, 0.0, 0.0, 0.0], "moment_of_the_cell_muB": 0.0, "highest_filled_and_lowest_empty_level_on_the_mesh_from_the_vacuum_eV": [-4.94, -4.17], "binding_within_the_cluster_lifted_off_and_frozen_eV": 10.48, "binding_of_that_frozen_cluster_to_the_slab_eV": 8.61, "distance_to_its_periodic_image_ang": 6.7, "atoms_from_its_middle_ang": ["Sb -1.58 1.55 -0.31", "Sb 1.54 -1.57 -0.33", "Sb 2.95 0.93 0.00", "Sb 0.92 2.95 0.02", "Sb -0.96 -0.97 0.90", "Sb -2.87 -2.89 -0.28"], "nearest_slab_atoms_ang": ["Ge 0.69 -1.07 -2.74", "Ge -1.09 0.70 -2.73", "Ge -3.84 -2.15 -2.66", "Ge -2.13 -3.94 -2.65", "Ge 1.61 3.34 -2.58", "Ge 3.42 1.61 -2.59"]}}, "states_in_HSE06+D3(BJ)": {"flat": {"moment_of_the_cell_muB": 0.0, "highest_filled_and_lowest_empty_level_on_the_mesh_from_the_vacuum_eV": [-5.14, -3.74]}, "heaped": {"moment_of_the_cell_muB": 0.0, "highest_filled_and_lowest_empty_level_on_the_mesh_from_the_vacuum_eV": [-5.08, -3.97]}, "clean slab": {"band_edges_from_the_vacuum_on_a_2x2_mesh_through_Gamma_eV": [-5.05, -4.41]}, "D3's_part_of_heaped_less_flat_which_can_jump_with_coordination_eV": -0.06}, "lone_adatom": {"binding_against_the_free_atom_eV": {"r²SCAN+rVV10": 2.64, "PBEsol": 2.85, "rev-vdW-DF2": 2.79, "HSE06+D3(BJ)": 2.69}, "in_r²SCAN+rVV10": {"each_atom's_nearest_in_the_slab_ang": ["Ge 2.64, Ge 2.69, Ge 2.70"], "heights_over_the_clean_slab's_highest_atom_but_H_ang": [0.71], "largest_move_of_a_slab_atom_but_H_ang": 0.59, "bader_charge_e": 0.09, "atoms'_Hirshfeld_moments_muB": [0.0], "moment_of_the_cell_muB": 1.0, "highest_filled_and_lowest_empty_level_on_the_mesh_from_the_vacuum_eV": [-4.85, -4.42]}}, "free_atom's_unpaired_electrons": {"r²SCAN+rVV10": 3.0, "PBEsol": 3.0, "rev-vdW-DF2": 3.0, "HSE06+D3(BJ)": 3.0}, "clean_slab_in_r²SCAN+rVV10": {"band_edges_from_the_vacuum_on_a_2x2_mesh_through_Gamma_eV": [-4.95, -4.65]}, "other_runs": "Those of the lone adatom, the clean slab and the other references are in this pair's record of two atoms, and each smaller cluster's in its own.", "notes_on_the_results": {"doubts": ["Under the lone adatom, a slab atom over 4.5 Å away moved by 0.5 Å, so its energy may include a change of the surface itself.", "Under the flat cluster of 5, a slab atom over 4.5 Å away moved by 0.6 Å, so its energy may include a change of the surface itself.", "Under the heaped cluster, a slab atom over 4.5 Å away moved by 1.0 Å, so its energy may include a change of the surface itself.", "The lone adatom is only metastable. A separate search found one that stretches or opens a bond of the surface, and is more strongly bound by 0.26 eV in r²SCAN+rVV10 (9% of its binding)."]}, "run_times": ["relaxations with a learned potential, and not DFT, 5 runs (78 atoms): 1 to 8 s each on one shared H100.", "search for a cluster's structures on the learned potential PET-MAD-S v1.6.0 (78 atoms): 975 s on 8 vCPUs (AMD EPYC).", "search for a cluster's structures on the learned potential PET-OMat-S v1.0.0 (78 atoms): 417 s on 8 vCPUs (Intel Xeon).", "r²SCAN+rVV10 points of a first look at a cluster, in the DFT code, 11 runs (78 atoms): 108 to 352 s each on 8 vCPUs (AMD EPYC, AMD EPYC 9755, Intel Xeon).", "r²SCAN+rVV10 points of a first look at a cluster (first steps chosen on PET-MAD-S v1.6.0, corrected to them), in the DFT code, 10 runs (78 atoms): 125 to 415 s each on 8 vCPUs (AMD EPYC, AMD EPYC 9755, Intel Xeon).", "r²SCAN+rVV10 points of a first look at a cluster (first steps chosen on PET-OMat-S v1.0.0, corrected to them), in the DFT code, 7 runs (78 atoms): 121 to 235 s each on 8 vCPUs (AMD EPYC, AMD EPYC 9755, Intel Xeon).", "r²SCAN+rVV10 points that relax a cluster (first steps chosen on PET-MAD-S v1.6.0, corrected to them), in the DFT code, 4 runs (78 atoms): 182 to 720 s each on 8 vCPUs (AMD EPYC, Intel Xeon).", "r²SCAN+rVV10 points that relax a cluster (first steps chosen on PET-OMat-S v1.0.0, corrected to them), in the DFT code (78 atoms): 75 s on 8 vCPUs (AMD EPYC).", "r²SCAN+rVV10 points that relax a cluster, with the search for lower states (first steps chosen on PET-MAD-S v1.6.0, corrected to them), in the DFT code (78 atoms): 138 s on 16 vCPUs (AMD EPYC).", "r²SCAN+rVV10 points that relax a cluster, with the search for lower states (first steps chosen on PET-OMat-S v1.0.0, corrected to them), in the DFT code (78 atoms): 296 s on 16 vCPUs (AMD EPYC).", "PBEsol points that relax a cluster, with the search for lower states (first steps chosen on PET-MAD-S v1.6.0, corrected to them), in the DFT code (78 atoms): 298 s on 16 vCPUs (Intel Xeon).", "rev-vdW-DF2 points that relax a cluster, with the search for lower states (first steps chosen on PET-MAD-S v1.6.0, corrected to them), in the DFT code (78 atoms): 700 s on 16 vCPUs (Intel Xeon).", "HSE06+D3(BJ) single point of a cluster on its slab, with the search for lower states, in the DFT code, 2 runs (78 atoms): 1,594 to 2,905 s each on 32 vCPUs (Intel Xeon).", "r²SCAN+rVV10 single points of a cluster lifted off its slab, with the search for lower states, in the DFT code, 2 runs (6 atoms): 277 to 410 s each on 8 vCPUs (AMD EPYC, Intel Xeon).", "PBEsol points that relax a cluster, with the search for lower states (first steps chosen on PET-OMat-S v1.0.0, corrected to them), in the DFT code (78 atoms): 434 s on 16 vCPUs (Intel Xeon).", "rev-vdW-DF2 points that relax a cluster, with the search for lower states (first steps chosen on PET-OMat-S v1.0.0, corrected to them), in the DFT code (78 atoms): 2,125 s on 16 vCPUs (Intel Xeon)."]}